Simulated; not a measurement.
{"material": "P2₁/c Ba₃As₁₄(010) on Pnma SrY₂O₄(001)", "family": "junctions of semiconductors and insulators", "design": {"substrate": "SrY2O4", "film": "Ba3As14", "fit": 1}, "method": "One abrupt interface between two stoichiometric slabs in vacuum, at 0 K, with the film strained to the substrate. Indices are on the axes of each space group's standard setting. Each crystal was relaxed beforehand in r²SCAN+rVV10 in VASP. The learned potential PET-MAD ranked its faces and endings, and with D3 chose the arrangement, and but for magnetic metals and some other magnets set the film's thinning and inner displacements and each slab's far face, which DFT holds as they are. r²SCAN+rVV10 in our DFT code (PAW, 480 eV, dipole correction) relaxed up to 6 Å on each side of the interface, and the same atoms of each slab alone, for up to three pairs of endings. The values are those of the pair with the highest work of separation less the cost of its two cuts, which is the potential's less what the bare slabs gain in DFT. Band edges are those of the unstrained bulk crystals in HSE06, plus any spin–orbit shift from r²SCAN in VASP, lined up by the atoms' potentials in each slab's middle, and followed to the interface along any field there.", "check_against_measurements": {"summary": "The valence offsets were compared with published measurements on 103 pairs, whatever face was measured, and the conduction offsets on 40, many of them derived from measured gaps. They were 0.91 and 0.93 eV off (root mean square). Half of the valence offsets were within 0.38 eV, but 19 missed by over 1 eV, and the worst by 3.9 eV. Sorted afterwards, those with a face that is said to be made neutral by a partly filled plane, or with a warning of a field, did no better than predicting no change, and those with a gap of over 6 eV were about 1.2 eV off. The work and the dipole are unchecked. About a fifth of the library was added after this comparison: most of its magnets, ordered alloys and semimetals, every crystal of over 24 atoms, and those with Pr, Nd or a noble gas.", "properties": {"valence offset": {"bar": "missed, with a mean error in a change of 0.92 eV, against a bar of 0.35 and 1.76 for predicting no change", "least_change_taken_as_resolved": "0.95 eV"}, "conduction offset": {"bar": "missed, with a mean error in a change of 0.70 eV, against a bar of 0.35 and 1.42 for predicting no change", "least_change_taken_as_resolved": "0.95 eV"}}}, "warnings": ["Only those faces of SrY₂O₄ that have small cells were tried, so it may have one of lower energy.", "Only those faces of Ba₃As₁₄ that have small cells were tried, so it may have one of lower energy.", "Nothing tests how far the two crystals would react in time, or whether this interface could be grown. Other faces, endings or oxygen contents can give very different values."], "caution": "Some of these results are doubtful; see the notes after them.", "substrate": {"formula": "SrY2O4", "space_group": "Pnma", "lattice_lengths_A": [10.03, 3.404, 11.889], "face": "(001)", "cells_in_the_ending": 1, "outer_planes_before_relaxing": "O, O at 0.5 Å, Sr at 0.8 Å, Y₂ at 1.3 Å", "on_the_relaxed_bare_face": "each element's outermost atom lies at a depth of 0.0 Å for O, 0.8 Å for Sr and 0.9 Å for Y", "hse06_gap_eV": 5.3, "r2scan_rvv10_gap_without_spin_orbit_coupling_eV": 4.25, "spin_orbit_coupling_included": true, "bare_ionisation_energy_eV": 6.36, "bare_electron_affinity_eV": 1.06}, "film": {"formula": "Ba3As14", "space_group": "P2_1/c", "lattice_lengths_A": [6.878, 13.681, 12.175], "face": "(010)", "cells_in_the_ending": 1, "outer_planes_before_relaxing": "As, As at 0.8 Å, As at 1.3 Å, BaAs at 1.8 Å (the cut goes through a plane of As₂, and leaves it partly filled, with As)", "on_the_relaxed_bare_face": "each element's outermost atom lies at a depth of 0.0 Å for As and 2.1 Å for Ba", "note": "The lattice lengths are the unstrained crystal's, and the bare levels the strained film's.", "hse06_gap_eV": 1.76, "r2scan_rvv10_gap_without_spin_orbit_coupling_eV": 1.4, "spin_orbit_coupling_included": true, "bare_ionisation_energy_eV": 5.51, "bare_electron_affinity_eV": 3.76}, "fit": "1 cell of Ba₃As₁₄(010) on 2 of SrY₂O₄(001), with [100] along [010], in 68.3 Å² and 180 atoms; the film is strained by −0.3% and −1.1% in the plane and +0.9% along its normal", "values": {"valence_offset_eV": 2.25, "conduction_offset_eV": -1.3, "work_of_separation_J_per_m2": 0.86, "shortest_distance_across_A": 2.56, "interface_dipole_eV": 1.4, "alignment": "straddling (type I), with the lower conduction edge in Ba₃As₁₄ and the higher valence edge in Ba₃As₁₄"}, "standard_errors": {}, "definitions": {"valence_offset_eV": "The film's valence edge less the substrate's.", "conduction_offset_eV": "The film's conduction edge less the substrate's.", "work_of_separation_J_per_m2": "The energy to part the interface into two relaxed slabs, with the film still strained.", "shortest_distance_across_A": "The shortest distance between an atom of the substrate and one of the film.", "interface_dipole_eV": "How far joining raises the film's levels against the substrate's, from where a common vacuum level puts them."}, "search": ["the learned potential PET-MAD, with D3's dispersion, relaxed 32 placings, and has a work of separation of 0.90 J/m² for this one", "SrY₂O₄ ends, before relaxing and in one cell of its face, in O, O at 0.5 Å, Sr at 0.8 Å, Y₂ at 1.3 Å", "Ba₃As₁₄ ends, before relaxing and in one cell of its face, in As, As at 0.8 Å, As at 1.3 Å, BaAs at 1.8 Å (the cut goes through a plane of As₂, and leaves it partly filled, with As)"], "other_endings": [], "bonding": "shortest distance across 2.56 Å (Ba–O, the film's atom first); contacts within 1.17 times their covalent radii and 0.7 Å of both atoms' shortest: Ba–O 2.9 per nm² at 2.56–2.63 Å, As–Y 2.9 per nm² at 2.98–3.40 Å, As–Sr 2.9 per nm² at 3.29–3.36 Å", "structure": {"cell_A": [[6.808, 0.0, 0.0], [0.0, 10.03, 0.0], [0.0, 0.0, 67.2]], "symbols": "O O Sr Y Y O O O O Y Y Sr O O O O Sr Y Y O O O O Y Y Sr O O O O Sr Y Y O O O O Y Y Sr O O O O Sr Y Y O O O O Y Y Sr O O O O Sr Y Y O O O O Y Y Sr O O O O Sr Y Y O O O O Y Y Sr O O O O Sr Y Y O O O O Y Y Sr O O O O Sr Y Y O O O O Y Y Sr O O As As As Ba As As As As Ba As As As As Ba As As As As As As Ba As As As As Ba As As As As Ba As As As As As As Ba As As As As Ba As As As As Ba As As As As As As Ba As As As As Ba As As As As Ba As As As", "substrate_atoms": 112, "positions_from_the_learned_potential_A": [[0.85, 9.71, 7.53], [2.55, 2.81, 8.12], [0.85, 7.52, 8.29], [0.85, 3.99, 8.67], [2.55, 0.62, 8.46], [2.55, 5.67, 8.77], [2.55, 8.54, 9.79], [0.85, 1.19, 10.15], [0.85, 4.26, 10.82], [0.85, 9.24, 11.23], [2.55, 5.8, 11.22], [2.55, 2.4, 11.61], [0.85, 7.08, 12.02], [2.55, 9.88, 12.46], [2.55, 4.87, 13.26], [0.85, 2.12, 13.74], [2.55, 7.5, 14.05], [2.55, 0.78, 14.5], [0.85, 4.24, 14.52], [0.85, 9.28, 14.91], [0.85, 6.28, 15.6], [2.55, 3.75, 16.06], [2.55, 0.75, 16.75], [2.55, 5.79, 17.15], [0.85, 9.25, 17.16], [0.85, 2.53, 17.61], [2.55, 7.91, 17.92], [0.85, 5.16, 18.4], [0.85, 0.15, 19.2], [2.55, 2.89, 19.69], [0.85, 7.55, 19.99], [0.85, 4.24, 20.45], [2.55, 0.77, 20.46], [2.55, 5.77, 20.85], [2.55, 8.76, 21.54], [0.85, 1.27, 22.01], [0.85, 4.26, 22.7], [0.85, 9.26, 23.09], [2.55, 5.79, 23.1], [2.55, 2.48, 23.56], [0.85, 7.14, 23.86], [2.55, 9.88, 24.35], [2.56, 4.78, 25.07], [0.86, 2.07, 25.6], [2.55, 7.47, 26.02], [2.56, 0.78, 26.39], [0.86, 4.21, 26.32], [0.86, 9.32, 26.81], [0.88, 6.16, 27.37], [2.55, 3.68, 27.94], [2.57, 0.8, 28.8], [2.55, 5.74, 29.1], [0.85, 9.21, 29.0], [0.83, 2.63, 29.42], [2.53, 7.89, 29.25], [0.74, 5.0, 30.22], [4.26, 9.71, 7.53], [5.96, 2.81, 8.12], [4.25, 7.52, 8.29], [4.26, 3.99, 8.67], [5.96, 0.62, 8.46], [5.95, 5.67, 8.77], [5.96, 8.54, 9.79], [4.25, 1.19, 10.15], [4.25, 4.26, 10.82], [4.26, 9.24, 11.23], [5.96, 5.8, 11.22], [5.96, 2.4, 11.61], [4.25, 7.08, 12.02], [5.96, 9.88, 12.46], [5.96, 4.87, 13.26], [4.25, 2.12, 13.74], [5.96, 7.5, 14.05], [5.96, 0.78, 14.5], [4.25, 4.24, 14.52], [4.25, 9.28, 14.91], [4.25, 6.28, 15.6], [5.96, 3.75, 16.06], [5.96, 0.75, 16.75], [5.96, 5.79, 17.15], [4.25, 9.25, 17.16], [4.25, 2.53, 17.61], [5.96, 7.91, 17.92], [4.25, 5.16, 18.4], [4.25, 0.15, 19.2], [5.96, 2.89, 19.69], [4.25, 7.55, 19.99], [4.25, 4.24, 20.45], [5.96, 0.77, 20.46], [5.96, 5.77, 20.85], [5.96, 8.76, 21.54], [4.25, 1.27, 22.01], [4.25, 4.26, 22.7], [4.25, 9.26, 23.09], [5.96, 5.79, 23.1], [5.96, 2.48, 23.56], [4.25, 7.14, 23.86], [5.96, 9.88, 24.35], [5.95, 4.81, 25.09], [4.25, 2.08, 25.6], [5.96, 7.52, 25.97], [5.96, 0.81, 26.4], [4.24, 4.21, 26.33], [4.25, 9.31, 26.77], [4.22, 6.17, 27.38], [5.96, 3.63, 27.84], [5.95, 0.79, 28.73], [5.97, 5.75, 28.83], [4.25, 9.17, 28.98], [4.29, 2.6, 29.45], [5.99, 7.88, 29.14], [4.36, 5.01, 30.23], [2.32, 4.15, 59.67], [3.99, 5.64, 58.73], [2.69, 7.65, 58.3], [3.02, 1.82, 57.53], [0.63, 4.38, 58.04], [0.9, 6.65, 57.12], [4.16, 4.63, 56.48], [0.45, 0.89, 55.73], [4.66, 7.72, 55.63], [1.86, 4.77, 55.81], [5.03, 0.94, 54.9], [1.65, 9.05, 54.62], [1.91, 1.37, 53.74], [5.94, 3.95, 53.59], [0.05, 8.02, 53.18], [5.46, 9.96, 52.72], [3.77, 6.41, 52.7], [0.38, 1.41, 51.89], [2.05, 4.94, 51.85], [3.45, 3.0, 51.38], [2.54, 8.97, 50.99], [5.31, 6.36, 50.84], [5.02, 4.04, 49.92], [1.65, 5.97, 49.67], [5.38, 9.59, 48.85], [1.23, 2.75, 48.83], [3.89, 5.94, 48.82], [0.82, 9.57, 47.99], [4.24, 1.45, 47.74], [3.95, 9.15, 46.83], [6.73, 6.56, 46.68], [5.8, 2.49, 46.28], [0.41, 0.56, 45.81], [2.09, 4.1, 45.79], [5.49, 9.11, 44.97], [3.81, 5.58, 44.95], [2.4, 7.51, 44.48], [3.32, 1.54, 44.08], [0.55, 4.14, 43.93], [0.84, 6.47, 43.02], [4.22, 4.54, 42.77], [0.49, 0.91, 41.96], [4.63, 7.76, 41.93], [1.98, 4.58, 41.91], [5.05, 0.94, 41.1], [1.62, 9.05, 40.84], [1.91, 1.35, 39.94], [5.94, 3.95, 39.78], [0.05, 8.02, 39.37], [5.46, 9.96, 38.91], [3.77, 6.41, 38.89], [0.38, 1.41, 38.08], [2.05, 4.94, 38.04], [3.45, 3.0, 37.58], [2.46, 8.91, 37.18], [5.29, 6.44, 37.04], [5.06, 4.09, 36.16], [1.61, 5.92, 35.84], [5.06, 0.18, 35.31], [1.17, 2.66, 35.16], [3.85, 5.99, 35.06], [0.37, 9.51, 34.54], [4.26, 1.95, 33.71], [3.49, 9.62, 33.48], [5.86, 5.53, 32.24], [6.13, 2.21, 32.25], [0.11, 9.94, 32.17], [4.89, 8.72, 31.82]], "relaxed_positions_A": [[0.85, 9.71, 7.53], [2.55, 2.81, 8.12], [0.85, 7.52, 8.29], [0.85, 3.99, 8.67], [2.55, 0.62, 8.46], [2.55, 5.67, 8.77], [2.55, 8.54, 9.79], [0.85, 1.19, 10.15], [0.85, 4.26, 10.82], [0.85, 9.24, 11.23], [2.55, 5.8, 11.22], [2.55, 2.4, 11.61], [0.85, 7.08, 12.02], [2.55, 9.88, 12.46], [2.55, 4.87, 13.26], [0.85, 2.12, 13.74], [2.55, 7.5, 14.05], [2.55, 0.78, 14.5], [0.85, 4.24, 14.52], [0.85, 9.28, 14.91], [0.85, 6.28, 15.6], [2.55, 3.75, 16.06], [2.55, 0.75, 16.75], [2.55, 5.79, 17.15], [0.85, 9.25, 17.16], [0.85, 2.53, 17.61], [2.55, 7.91, 17.92], [0.85, 5.16, 18.4], [0.85, 0.15, 19.2], [2.55, 2.89, 19.69], [0.85, 7.55, 19.99], [0.85, 4.24, 20.45], [2.55, 0.77, 20.46], [2.55, 5.77, 20.85], [2.55, 8.76, 21.54], [0.85, 1.27, 22.01], [0.85, 4.26, 22.7], [0.85, 9.26, 23.09], [2.55, 5.79, 23.1], [2.55, 2.48, 23.56], [0.85, 7.14, 23.86], [2.55, 9.88, 24.35], [2.56, 4.8, 25.09], [0.87, 2.08, 25.62], [2.56, 7.46, 26.0], [2.56, 0.77, 26.39], [0.87, 4.22, 26.32], [0.86, 9.3, 26.82], [0.88, 6.17, 27.38], [2.56, 3.7, 27.94], [2.57, 0.79, 28.79], [2.56, 5.74, 29.11], [0.86, 9.2, 29.0], [0.83, 2.63, 29.39], [2.54, 7.89, 29.28], [0.75, 5.0, 30.23], [4.26, 9.71, 7.53], [5.96, 2.81, 8.12], [4.25, 7.52, 8.29], [4.26, 3.99, 8.67], [5.96, 0.62, 8.46], [5.95, 5.67, 8.77], [5.96, 8.54, 9.79], [4.25, 1.19, 10.15], [4.25, 4.26, 10.82], [4.26, 9.24, 11.23], [5.96, 5.8, 11.22], [5.96, 2.4, 11.61], [4.25, 7.08, 12.02], [5.96, 9.88, 12.46], [5.96, 4.87, 13.26], [4.25, 2.12, 13.74], [5.96, 7.5, 14.05], [5.96, 0.78, 14.5], [4.25, 4.24, 14.52], [4.25, 9.28, 14.91], [4.25, 6.28, 15.6], [5.96, 3.75, 16.06], [5.96, 0.75, 16.75], [5.96, 5.79, 17.15], [4.25, 9.25, 17.16], [4.25, 2.53, 17.61], [5.96, 7.91, 17.92], [4.25, 5.16, 18.4], [4.25, 0.15, 19.2], [5.96, 2.89, 19.69], [4.25, 7.55, 19.99], [4.25, 4.24, 20.45], [5.96, 0.77, 20.46], [5.96, 5.77, 20.85], [5.96, 8.76, 21.54], [4.25, 1.27, 22.01], [4.25, 4.26, 22.7], [4.25, 9.26, 23.09], [5.96, 5.79, 23.1], [5.96, 2.48, 23.56], [4.25, 7.14, 23.86], [5.96, 9.88, 24.35], [5.96, 4.82, 25.11], [4.25, 2.08, 25.62], [5.96, 7.52, 25.94], [5.96, 0.8, 26.4], [4.25, 4.21, 26.34], [4.26, 9.3, 26.78], [4.24, 6.19, 27.4], [5.96, 3.64, 27.85], [5.96, 0.78, 28.72], [5.97, 5.76, 28.83], [4.25, 9.16, 28.97], [4.3, 2.59, 29.44], [5.99, 7.88, 29.22], [4.37, 4.99, 30.23], [2.26, 4.15, 59.72], [3.93, 5.64, 58.78], [2.63, 7.66, 58.36], [2.96, 1.82, 57.59], [0.57, 4.38, 58.1], [0.84, 6.66, 57.17], [4.09, 4.64, 56.54], [0.39, 0.89, 55.78], [4.59, 7.72, 55.68], [1.8, 4.78, 55.86], [4.97, 0.95, 54.96], [1.59, 9.05, 54.67], [1.85, 1.38, 53.8], [5.88, 3.96, 53.65], [-0.01, 8.02, 53.23], [5.4, 9.97, 52.77], [3.71, 6.41, 52.75], [0.31, 1.41, 51.94], [1.99, 4.94, 51.91], [3.39, 3.01, 51.44], [2.48, 8.98, 51.04], [5.25, 6.37, 50.9], [4.96, 4.04, 49.97], [1.59, 5.97, 49.72], [5.32, 9.59, 48.9], [1.17, 2.76, 48.88], [3.83, 5.95, 48.87], [0.75, 9.57, 48.04], [4.18, 1.46, 47.8], [3.89, 9.16, 46.88], [6.67, 6.56, 46.74], [5.74, 2.5, 46.33], [0.34, 0.56, 45.86], [2.03, 4.11, 45.84], [5.43, 9.11, 45.03], [3.75, 5.58, 45.0], [2.34, 7.51, 44.54], [3.26, 1.54, 44.14], [0.48, 4.15, 43.99], [0.78, 6.47, 43.07], [4.16, 4.55, 42.82], [0.43, 0.92, 42.01], [4.57, 7.77, 41.99], [1.92, 4.58, 41.96], [4.99, 0.95, 41.15], [1.56, 9.05, 40.9], [1.85, 1.35, 39.99], [5.88, 3.96, 39.84], [-0.01, 8.02, 39.43], [5.4, 9.97, 38.97], [3.71, 6.41, 38.94], [0.31, 1.41, 38.13], [1.99, 4.94, 38.1], [3.39, 3.01, 37.63], [2.44, 8.94, 37.23], [5.23, 6.45, 37.08], [4.96, 4.11, 36.18], [1.54, 5.94, 35.89], [5.03, 0.21, 35.35], [1.12, 2.66, 35.18], [3.79, 5.99, 35.08], [0.33, 9.46, 34.6], [4.24, 1.96, 33.73], [3.45, 9.64, 33.52], [5.9, 5.53, 32.21], [6.09, 2.18, 32.26], [0.09, 9.9, 32.24], [4.84, 8.73, 31.86]], "largest_force_eV_per_A": 0.079}, "notes_on_the_results": {"warnings": ["Ba₃As₁₄'s bare levels, and so the dipole, are those of its partly filled plane, and may be far from a real surface's. So may the line-up, where the crystals hardly bond.", "The joined cell has rearranged, moving an atom of Ba in Ba₃As₁₄ by 1.5 Å, and another search could end elsewhere."]}, "run_times": ["structure search with the learned potential PET-MAD and D3 (180 atoms): 455 s on 16 vCPUs (AMD EPYC).", "r²SCAN+rVV10 potentials and edges of a bulk crystal in our DFT code, 2 runs (28 to 34 atoms): 9 to 16 s each on 16 vCPUs (AMD EPYC).", "HSE06 band edges of a bulk crystal in our DFT code, 2 runs (28 to 34 atoms): 7 to 66 s each on 60 vCPUs (AMD EPYC, Intel Xeon).", "r²SCAN+rVV10 relaxation of a slab in our DFT code, 3 runs (68 to 180 atoms): 166 to 2,001 s each on 16 vCPUs (AMD EPYC).", "r²SCAN+rVV10 single point of a slab in our DFT code, 3 runs (68 to 180 atoms): 65 to 485 s each on 16 vCPUs (AMD EPYC)."]}